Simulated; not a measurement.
{"formula": "LaTe2O5Br", "space_group": "I4/mmm", "property": "band gap", "method": {"name": "HSE06, without phonons or spin–orbit coupling, but for the values that name the coupling", "program": "dft", "known_error": "In our tests on 150 semiconductors to which it gave 1 to 4 eV, HSE06 missed the measured gap by 0.3 eV on average, and was up to about 1 eV too narrow in ionic ones."}, "notes": ["HSE06's band edges were sought on its k-mesh, at points where the ground state's bands lie at or near their edges, and where its own levels pointed to a narrower gap. So a place that symmetry doesn't fix is usually taken from those bands, and is only rough.", "The change that spin–orbit coupling makes to the gap is from HSE06 made self-consistent with it.", "In our tests on 16 gaps under 4 eV, HSE06 with the coupling was 0.2 eV narrower than measured on average, and it can be 1 eV narrower in an ionic crystal.", "Coordinates of k are in the reciprocal axes of the conventional cell."], "values": {"band_gap_eV": 3.47, "gap_type": "indirect, but nearly direct", "valence_top_at": "zone-boundary point k = (0.5, 0.5, 0)", "conduction_bottom_at": "near k = (0.42, 0, 0)", "least_direct_gap_eV": 3.5, "least_direct_gap_at": "near k = (0.43, 0, 0)", "band_gap_with_spin_orbit_eV": 3.29, "gap_type_with_spin_orbit": "indirect", "least_direct_gap_with_spin_orbit_eV": 3.41}, "structure": {"cell": {"a": 5.41, "c": 18.798}, "sites": [["La", "4d", 0, 0.5, 0.25], ["Te", "4e", 0, 0, 0.1039], ["Te", "4e", 0, 0, 0.3738], ["Br", "4c", 0, 0.5, 0], ["O", "4e", 0, 0, 0.2711], ["O", "16m", 0.2328, 0.2328, 0.1549]], "relaxed_in": "r²SCAN+rVV10", "starting_structure": "a guess, made by putting other elements into another crystal's structure, and relaxing or resizing it with learned potentials"}, "ground_state": {"method": "r²SCAN+rVV10", "program": "dft", "energy_above_hull_meV_per_atom": 0, "band_gap_eV": 2.82, "band_gap_with_spin_orbit_eV": 2.67, "magnetic_order": "none"}, "run_times": {"this_property": ["HSE06 single point with band energies, 2 runs (18 atoms): 31 s (3×3×3 k-mesh, bands at 3 k-points) and 1.8 min (75 k-points, bands at 8 k-points) on 16 vCPUs (Intel Xeon).", "HSE06+SOC single point with band energies (18 atoms, 3×3×3 k-mesh, bands at 3 k-points): 2.6 min on 32 vCPUs (Intel Xeon).", "Together these used 2.0 vCPU-hours."]}}